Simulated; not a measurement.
{"property": "segregation of a dopant, solute or vacancy to a planar fault", "host": "Ir", "host_structure": "fcc", "fault": "top of the slip by 1/6[1 1 -2] on (1 1 1)", "guest": "La on a site of Ir", "series": ["Guests on sites of Ir at the top of the slip by 1/6[1 1 -2] on (1 1 1) in fcc Ir"], "definition": "A segregation energy is that of the cell with the guest at a site, less that with it at the reference, 10.0 Å from the fault's middle. A negative one means that the fault binds the guest. The crystal has slipped by 0.58 of the vector, where its energy is highest, so a negative one lowers the barrier to slip.", "method": "r²SCAN, with plane waves and PAW, in a fixed periodic cell of 120 sites, in which the faults lie 22 Å apart and the guest 9.4 Å from its images. The learned potential PET-MAD, which knows no charge, relaxed 15 starts, with the guest or its neighbours pushed off each site. r²SCAN relaxed every atom, from each ideal site, keeping each start's symmetry, with each atomic plane's centre held sideways. The plane waves faded out smoothly about a cutoff of 570 eV, with Gaussian smearing of 0.2 eV, and energies are taken to zero width. It was relaxed on 4×4×1 k-points, and its energy is on 7×7×2. The DFT code's search for lower electronic states ran on each final structure, on the coarser mesh, and included magnetic ones. PBEsol and RPBE repeated the main sites as single points on r²SCAN's structures, at 330 and 330 eV. The structures were scaled by 0.996 for PBEsol and 1.011 for RPBE, which brings the pure host to that functional's own volume. There is no spin–orbit coupling, and no vibration or temperature. Neighbours are listed out to 3.32 Å, or to 1.22 times the nearest one's distance if that is more.", "known_errors": "These segregation energies haven't been checked against measurements. Wider or longer cells, or denser k-meshes, moved the energies of ten substitutional solutes in nonmagnetic elemental metals by 0.005 eV (5%) on average, and at most by 0.02. Larger cells weren't tried in compounds. A search with three times the starts and no symmetry changed one of 13 cases drawn at random, none of them an interstitial, by over 0.01 eV. That was Ni in TiN, by 0.06, which can leave its site in several directions. A metal's expansion is an estimate, corrected by the finer mesh's stress and a guessed stiffness, and can differ by 0.05 Å from its relaxed structure's.", "segregation_energy_on_the_site_nearest_the_fault's_middle_eV": {"r2SCAN": -0.801, "PBEsol": -0.737, "RPBE": -0.709}, "agreement": "The methods agree on the sign. They span 0.092, or 12% of their mean size.", "sites": [{"height_ang": -1.16, "segregation_energy_eV": {"r2SCAN": -0.801, "PBEsol": -0.737, "RPBE": -0.709}, "r2SCAN": {"without_the_guest": {"neighbours_ang": "2 Ir at 2.695, 3 Ir at 2.707, 6 Ir at 2.719, 1 Ir at 3.220", "bader_charge_e": -0.02}, "neighbours_ang": "2 Ir at 2.757, 2 Ir at 2.806, 2 Ir at 2.816, 2 Ir at 2.825, 2 Ir at 2.899, 1 Ir at 2.919, 1 Ir at 3.105, 1 Ir at 3.250", "move_off_the_site_ang": 0.16, "bader_charge_e": 1.29, "segregation_on_the_coarser_mesh_eV": -0.791}}, {"height_ang": -3.37, "segregation_energy_eV": {"r2SCAN": -0.259, "PBEsol": -0.206, "RPBE": -0.217}, "r2SCAN": {"without_the_guest": {"neighbours_ang": "3 Ir at 2.707, 9 Ir at 2.718", "bader_charge_e": 0.02}, "neighbours_ang": "6 Ir at 2.797, 2 Ir at 2.803, 1 Ir at 2.819, 2 Ir at 2.875, 1 Ir at 2.884", "move_off_the_site_ang": 0.09, "bader_charge_e": 1.28, "segregation_on_the_coarser_mesh_eV": -0.241}}, {"height_ang": -5.58, "segregation_energy_eV": {"r2SCAN": 0.114}, "r2SCAN": {"without_the_guest": {"neighbours_ang": "12 Ir at 2.718", "bader_charge_e": 0.0}, "neighbours_ang": "6 Ir at 2.796, 3 Ir at 2.821, 2 Ir at 2.829, 1 Ir at 2.834", "move_off_the_site_ang": 0.01, "bader_charge_e": 1.26, "segregation_on_the_coarser_mesh_eV": 0.113}}, {"height_ang": -7.8, "segregation_energy_eV": {"r2SCAN": 0.018}, "r2SCAN": {"without_the_guest": {"neighbours_ang": "12 Ir at 2.719", "bader_charge_e": 0.0}, "neighbours_ang": "6 Ir at 2.798, 6 Ir at 2.826", "move_off_the_site_ang": 0.0, "bader_charge_e": 1.27, "segregation_on_the_coarser_mesh_eV": 0.025}}, {"height_ang": -10.02, "role": "the reference", "stands_at_eV": 0.0, "r2SCAN": {"without_the_guest": {"neighbours_ang": "12 Ir at 2.719", "bader_charge_e": 0.0}, "neighbours_ang": "6 Ir at 2.797, 6 Ir at 2.825", "move_off_the_site_ang": 0.0, "bader_charge_e": 1.27}}], "change_in_the_fault's_energy_for_each_percent_of_those_sites_mJ_per_m2": {"about": "It's an estimate for dilute guests spread at random, with no segregation. One part sums the energies on the 6 atomic planes of Ir nearest the fault, and is uncertain by about 2.7, from the reference alone. The other is from the fault's own stress, as each per cent changes the lattice by +0.293%, taken as alike along all axes.", "r2SCAN": -47.6, "its_parts": {"from_the_sites": -47.4, "from_the_lattice": -0.2}}, "relaxation_volume_at_the_reference_from_the_cell's_pressure_r2SCAN_ang3": 12.5, "clean_fault_r2SCAN": {"energy_mJ_per_m2": 730, "expansion_along_the_normal_ang": 0.07, "volume_for_each_site_ang3": 14.26}, "perfect_crystal_r2SCAN": {"space_group": "Fm-3m (225)", "unstrained_cell_to_which_the_indices_refer": {"a_ang": 3.845, "b_ang": 3.845, "c_ang": 3.845, "alpha": 90.0, "beta": 90.0, "gamma": 90.0}, "bulk_modulus_at_fixed_shape_and_sites_GPa": 377}, "structures_r2SCAN": {"about": "The atoms are those nearest the guest, in Å from it, with z along the fault's normal.", "cell_ang": [[8.157, -4.709, 0.0], [0.0, 9.419, 0.0], [-0.571, 1.24, 22.269]], "at_a_height_of_-1.16_ang": ["La 0.000 0.000 0.000", "Ir 0.858 -1.217 2.319", "Ir -0.625 1.354 2.320", "Ir 1.388 -2.433 -0.155", "Ir -1.414 2.419 -0.157", "Ir 2.809 -0.001 -0.191", "Ir 1.402 2.434 -0.189", "Ir -1.407 -2.442 -0.183", "Ir -2.819 0.005 -0.185", "Ir -0.004 1.600 -2.417", "Ir 1.382 -0.802 -2.419", "Ir -1.397 -0.806 -2.434", "Ir -1.938 -1.117 2.154", "Ir 2.106 1.217 2.155", "Ir -0.003 -3.125 -2.366", "Ir -2.708 1.561 -2.367", "Ir 2.699 1.560 -2.380", "Ir -0.572 -3.454 2.162", "Ir -3.278 1.233 2.163", "Ir 3.494 -1.101 2.163", "Ir 0.793 3.579 2.163", "Ir -0.577 -0.333 4.390", "Ir 2.147 -3.496 2.183", "Ir -1.955 3.609 2.184", "Ir 4.066 -2.350 -0.172", "Ir -0.003 4.697 -0.174", "Ir 2.717 -3.142 -2.391", "Ir -1.362 3.926 -2.391", "Ir 4.079 -0.793 -2.401", "Ir -2.734 -3.145 -2.397"], "at_the_reference": ["La 0.000 0.000 0.000", "Ir 1.397 2.421 -0.001", "Ir 2.796 -0.001 -0.001", "Ir -1.399 -2.422 0.001", "Ir 1.399 -2.423 0.001", "Ir -2.798 0.000 0.000", "Ir -1.400 2.423 -0.002", "Ir -0.002 -1.624 2.311", "Ir -1.406 -0.812 -2.312", "Ir -0.001 1.623 -2.312", "Ir 1.407 0.812 2.312", "Ir 1.406 -0.811 -2.314", "Ir -1.408 0.810 2.313", "Ir 2.706 -1.563 2.220", "Ir 2.707 1.563 -2.220", "Ir -2.708 -1.563 2.220", "Ir -0.001 -3.126 -2.220", "Ir -2.707 1.562 -2.220", "Ir -0.001 3.126 2.220", "Ir 4.078 -2.354 -0.001", "Ir 4.077 2.355 0.000", "Ir -0.001 4.709 -0.001", "Ir 2.724 3.144 2.237", "Ir 4.084 -0.788 -2.239", "Ir 2.724 -3.144 -2.239", "Ir -4.085 0.788 2.236", "Ir -2.725 3.144 2.237", "Ir -2.725 -3.144 -2.239", "Ir -1.361 3.932 -2.239", "Ir 1.360 -3.933 2.238"]}, "run_times": ["r²SCAN relaxation of the perfect crystal, in the DFT code (1 atoms): 14 s on 8 vCPUs (AMD EPYC).", "r²SCAN single points of the perfect crystal, in the DFT code (10 atoms): 239 s on 8 vCPUs (AMD EPYC).", "r²SCAN relaxations and single points along a slip, in the DFT code, 2 runs (10 atoms): 245 to 1,993 s each on 16 vCPUs (AMD EPYC).", "a search of a guest's sites and forms on the learned potential PET-MAD (120 atoms): 44 s on 16 vCPUs (Intel Xeon).", "r²SCAN runs of the wide cell without a guest, in the DFT code, 2 runs (120 atoms): 197 to 1,418 s each on 16 vCPUs (AMD EPYC).", "r²SCAN relaxation and single point of a guest at one site, in the DFT code, 5 runs (120 atoms): 4,022 to 6,639 s each on 32 vCPUs (Intel Xeon).", "PBEsol search for the perfect crystal's volume, in the DFT code (1 atoms): 5 s on 8 vCPUs (AMD EPYC).", "PBEsol single points on r²SCAN's structures, in the DFT code, 3 runs (120 atoms): 1,044 to 1,937 s each on 16 vCPUs (Intel Xeon).", "RPBE search for the perfect crystal's volume, in the DFT code (1 atoms): 4 s on 8 vCPUs (AMD EPYC).", "RPBE single points on r²SCAN's structures, in the DFT code, 3 runs (120 atoms): 1,446 to 1,827 s each on 16 vCPUs (Intel Xeon)."]}